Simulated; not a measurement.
{"material": "Pm-3m ScPd₃(100) on P4₂/mnm MgF₂(110)", "family": "metals on semiconductors and insulators", "design": {"substrate": "MgF2", "film": "ScPd3", "fit": 1}, "method": "One abrupt interface between two stoichiometric slabs in vacuum, at 0 K, with the film strained to the substrate. Indices are on the axes of each space group's standard setting. Each crystal was relaxed beforehand in r²SCAN+rVV10 in VASP. The learned potential PET-MAD ranked its faces and endings, and with D3 chose the arrangement, and but for magnetic metals and some other magnets set the film's thinning and inner displacements and each slab's far face, which DFT holds as they are. r²SCAN+rVV10 in our DFT code (PAW, 480 eV, dipole correction) relaxed up to 6 Å on each side of the interface, and the same atoms of each slab alone, for up to three pairs of endings. The values are those of the pair with the highest work of separation less the cost of its two cuts, which is the potential's less what the bare slabs gain in DFT. Band edges are those of the unstrained bulk crystals in HSE06, plus any spin–orbit shift from r²SCAN in VASP, lined up by the atoms' potentials in each slab's middle, and followed to the interface along any field there.", "check_against_measurements": {"summary": "The barriers were compared with published measurements on 249 pairs, whatever face was measured and with a pair's two barriers related by its measured gap, and were 0.45 eV off for electrons and 0.53 for holes (root mean square), with the largest misses on wide gaps. Their differences between two substrates under one metal beat predicting none, though for electrons only narrowly without the gaps of over 5 eV, but those between two metals on one substrate didn't: they were 0.44 eV off against 0.38, though 70% of those measured at 0.2 eV or more had the right sign. The works were compared with those of 62 pairs, mostly from liquid drops on ceramics or glass and then raised by 28% (the median by which the solid metals' calculated surface energies exceed their liquids' measured surface tensions), and were 0.76 J/m² too high on average, most of all on nitrides, SiC and diamond, and their differences were worse than predicting none (1.04 against 0.54 J/m²). The dipole is unchecked. Where two metals' barriers were calculated to differ by 0.65 eV or more, the measured difference was typically a third of that, so a ranking of metals is the calculation's, and may not hold in real contacts. The 25 electron barriers that were calculated at 0.6 eV or less, with 1.5 eV or more for holes, were 0.5 eV too low on average. About a fifth of the library was added after this comparison: most of its magnets, ordered alloys and semimetals, every crystal of over 24 atoms, and those with Pr, Nd or a noble gas. Eleven electron barriers with those metals, seven of them Cr's, were then 0.77 eV off, or 0.43 without Cr on BN, which was 2.2 eV too low. Three more were stopped unfinished.", "properties": {"electron barrier": {"bar": "missed, with an error in a change of substrate of 0.63 eV, against a bar of 0.40 and 1.31 for predicting no change", "least_change_taken_as_resolved": "0.65 eV"}, "hole barrier": {"bar": "missed, with an error in a change of substrate of 0.80 eV, against a bar of 0.40 and 1.71 for predicting no change", "least_change_taken_as_resolved": "0.8 eV"}}, "failed": {"a barrier's change between two metals on one substrate": "an error of 0.44 eV, against a bar of 0.40 and 0.38 for predicting no change", "work of separation": "an error in a change of 1.04 J/m², against a bar of 0.45 and 0.54 for predicting no change"}}, "known_limit": "Against measurements of liquid metals on crystals with a gap, this method's works of separation did worse than predicting no change. They are those of ideal, clean faces, and can be many times the measured ones, above all on diamond, SiC and nitrides.", "warnings": ["Nothing tests how far the two crystals would react in time, or whether this interface could be grown. Other faces, endings or oxygen contents can give very different values."], "substrate": {"formula": "MgF2", "space_group": "P4_2/mnm", "lattice_lengths_A": [4.586, 4.586, 3.027], "face": "(110)", "cells_in_the_ending": 1, "outer_planes_before_relaxing": "F, Mg₂F₂ at 1.3 Å, F at 2.6 Å", "on_the_relaxed_bare_face": "each element's outermost atom lies at a depth of 0.0 Å for F and 1.1 Å for Mg", "hse06_gap_eV": 9.63, "r2scan_rvv10_gap_without_spin_orbit_coupling_eV": 8.14, "spin_orbit_coupling_included": false, "bare_ionisation_energy_eV": 11.38, "bare_electron_affinity_eV": 1.75}, "film": {"formula": "ScPd3", "space_group": "Pm-3m", "lattice_lengths_A": [3.966, 3.966, 3.966], "face": "(100)", "cells_in_the_ending": 1, "outer_planes_before_relaxing": "ScPd, Pd₂ at 2.0 Å", "on_the_relaxed_bare_face": "each element's outermost atom lies at a depth of 0.0 Å for Pd and 0.1 Å for Sc", "note": "The lattice lengths are the unstrained crystal's, and the bare levels the strained film's.", "bare_work_function_eV": 4.18}, "fit": "5 cells of ScPd₃(100) on 4 of MgF₂(110), with [02-1] along [1-12], in 78.5 Å² and 204 atoms; the film is strained by +3.4% and −3.5% in the plane and +0.4% along its normal", "values": {"electron_barrier_eV": 2.59, "hole_barrier_eV": 7.05, "work_of_separation_J_per_m2": 0.89, "shortest_distance_across_A": 2.06, "interface_dipole_eV": -0.15}, "standard_errors": {}, "definitions": {"electron_barrier_eV": "The substrate's conduction edge less the Fermi level.", "hole_barrier_eV": "The Fermi level less the substrate's valence edge.", "work_of_separation_J_per_m2": "The energy to part the interface into two relaxed slabs, with the film still strained.", "shortest_distance_across_A": "The shortest distance between an atom of the substrate and one of the film.", "interface_dipole_eV": "How far joining raises the film's levels against the substrate's, from where a common vacuum level puts them."}, "search": ["the learned potential PET-MAD, with D3's dispersion, relaxed 32 placings of 2 pairs of endings, and has a work of separation of 1.11 J/m² for this one", "MgF₂ ends, before relaxing and in one cell of its face, in F, Mg₂F₂ at 1.3 Å, F at 2.6 Å", "ScPd₃ ends, before relaxing and in one cell of its face, in ScPd, Pd₂ at 2.0 Å"], "other_endings": ["in the same DFT with ScPd₃ ending in Pd₂, ScPd at 2.0 Å, which ranks 0.31 J/m² behind: electron barrier 2.98 eV, hole barrier 6.66 eV, dipole +0.02 eV and work of separation 0.57 J/m², with a bare work function of 4.75 eV for ScPd₃ and Pd–F nearest across (its joined cell's furthest atom, of Pd, moved 0.15 Å)"], "bonding": "shortest distance across 2.06 Å (Sc–F, the film's atom first); contacts within 1.17 times their covalent radii and 0.7 Å of both atoms' shortest: Sc–F 3.8 per nm² at 2.06–2.20 Å, Pd–F 1.3 per nm² at 2.22 Å, Sc–Mg 2.5 per nm² at 3.63–3.64 Å", "structure": {"cell_A": [[6.053, 6.486, 0.0], [-6.053, 6.486, 0.0], [0.0, 0.0, 44.8]], "symbols": "F Mg Mg F F F F Mg Mg F F F F Mg Mg F F F F Mg Mg F F F F Mg Mg F F F F Mg Mg F F F F Mg Mg F F F F Mg Mg F F F F Mg Mg F F F F Mg Mg F F F F Mg Mg F F F F Mg Mg F F F F Mg Mg F F F F Mg Mg F F F F Mg Mg F F F F Mg Mg F F F F Mg Mg F F F F Mg Mg F F F F Mg Mg F F F F Mg Mg F F F F Mg Mg F F F F Mg Mg F F F F Mg Mg F F F F Mg Mg F F F Pd Pd Sc Pd Pd Pd Sc Pd Pd Pd Sc Pd Pd Pd Sc Pd Pd Pd Sc Pd Pd Pd Sc Pd Pd Pd Sc Pd Pd Pd Sc Pd Pd Pd Sc Pd Pd Pd Sc Pd Pd Pd Sc Pd Pd Pd Sc Pd Pd Pd Sc Pd Pd Pd Sc Pd Pd Pd Sc Pd", "substrate_atoms": 144, "positions_from_the_learned_potential_A": [[-3.03, 6.49, 7.12], [-3.02, 9.73, 8.52], [-1.52, 6.49, 8.27], [-1.51, 8.5, 8.32], [-1.51, 10.96, 8.3], [-3.03, 6.48, 9.67], [3.03, 3.25, 10.43], [-3.03, 6.49, 11.65], [-1.51, 9.73, 11.73], [4.54, 5.2, 11.69], [-1.51, 7.77, 11.68], [-3.03, 9.73, 12.98], [-3.03, 6.49, 13.66], [-3.03, 9.73, 14.94], [-1.51, 6.49, 14.94], [-1.51, 8.45, 14.94], [-1.51, 11.01, 14.94], [-3.03, 6.49, 16.22], [-3.03, 9.73, 16.9], [-3.03, 6.49, 18.18], [-1.51, 9.73, 18.18], [4.54, 5.21, 18.18], [-1.51, 7.77, 18.18], [-3.03, 9.73, 19.46], [-3.03, 6.49, 20.15], [3.03, 3.24, 21.41], [-1.51, 6.49, 21.42], [-1.51, 8.45, 21.48], [-1.51, 11.01, 21.45], [-3.06, 6.47, 22.74], [3.03, 3.25, 23.39], [-2.99, 6.54, 24.69], [-1.49, 9.73, 24.64], [4.55, 5.2, 24.77], [-1.49, 7.79, 24.6], [-3.02, 9.73, 25.89], [-0.0, 0.01, 7.12], [0.0, 3.24, 8.52], [-4.54, 6.49, 8.27], [1.52, 2.02, 8.32], [1.52, 4.47, 8.3], [-0.0, 12.97, 9.67], [-0.0, 3.25, 10.43], [0.0, 0.0, 11.65], [1.51, 3.24, 11.73], [1.51, 5.2, 11.69], [-4.54, 7.77, 11.68], [0.0, 3.24, 12.98], [0.0, 0.0, 13.66], [0.0, 3.24, 14.94], [-4.54, 6.49, 14.94], [1.51, 1.96, 14.94], [1.51, 4.52, 14.94], [0.0, 0.0, 16.22], [0.0, 3.24, 16.9], [0.0, 0.0, 18.18], [1.51, 3.24, 18.18], [1.51, 5.21, 18.18], [-4.54, 7.77, 18.18], [0.0, 3.24, 19.46], [0.0, 0.0, 20.15], [0.0, 3.24, 21.4], [-4.55, 6.49, 21.42], [1.51, 1.96, 21.46], [1.51, 4.52, 21.47], [0.0, 12.97, 22.78], [-0.01, 3.16, 23.39], [-6.05, 6.48, 24.75], [1.49, 3.25, 24.64], [1.49, 5.19, 24.61], [-4.55, 7.77, 24.75], [-0.07, 3.47, 25.94], [-0.0, 6.49, 7.12], [0.0, 9.73, 8.52], [1.51, 6.49, 8.27], [1.52, 8.5, 8.32], [1.52, 10.96, 8.3], [-0.0, 6.48, 9.67], [-0.0, 9.73, 10.43], [0.0, 6.49, 11.65], [1.51, 9.73, 11.73], [-4.54, 5.2, 11.69], [1.51, 7.77, 11.68], [-0.0, 9.73, 12.98], [0.0, 6.49, 13.66], [-0.0, 9.73, 14.94], [1.51, 6.49, 14.94], [1.51, 8.45, 14.94], [1.51, 11.01, 14.94], [0.0, 6.49, 16.22], [-0.0, 9.73, 16.9], [0.0, 6.49, 18.18], [1.51, 9.73, 18.18], [-4.54, 5.21, 18.18], [1.51, 7.77, 18.18], [-0.0, 9.73, 19.46], [0.0, 6.49, 20.15], [0.0, 9.73, 21.4], [1.51, 6.49, 21.43], [1.51, 8.45, 21.46], [1.51, 11.02, 21.44], [-0.0, 6.48, 22.74], [0.02, 9.82, 23.39], [-0.0, 6.48, 24.73], [1.54, 9.74, 24.6], [-4.51, 5.25, 24.92], [1.52, 7.76, 24.64], [0.08, 9.49, 25.94], [3.02, 6.49, 7.12], [-3.02, 3.24, 8.52], [4.54, 6.49, 8.27], [-1.51, 2.02, 8.32], [-1.51, 4.47, 8.3], [3.02, 6.48, 9.67], [-3.03, 3.25, 10.43], [3.03, 6.49, 11.65], [-1.51, 3.24, 11.73], [-1.51, 5.2, 11.69], [4.54, 7.77, 11.68], [3.03, 9.73, 12.98], [3.03, 6.49, 13.66], [3.03, 9.73, 14.94], [4.54, 6.49, 14.94], [-1.51, 1.96, 14.94], [-1.51, 4.52, 14.94], [3.03, 6.49, 16.22], [3.03, 9.73, 16.9], [3.03, 6.49, 18.18], [-1.51, 3.24, 18.18], [-1.51, 5.21, 18.18], [4.54, 7.77, 18.18], [3.03, 9.73, 19.46], [3.03, 6.49, 20.15], [-3.03, 3.24, 21.38], [4.54, 6.48, 21.42], [-1.51, 1.95, 21.45], [-1.51, 4.52, 21.46], [3.06, 6.49, 22.76], [-3.02, 3.25, 23.33], [2.99, 6.44, 24.73], [-1.53, 3.24, 24.6], [-1.52, 5.22, 24.65], [4.53, 7.73, 24.92], [3.03, 9.72, 25.78], [-2.39, 5.17, 37.67], [1.24, 10.36, 37.68], [-4.2, 5.82, 35.82], [-2.99, 3.22, 35.74], [-2.39, 5.17, 33.77], [1.24, 10.35, 33.78], [-4.2, 5.81, 31.86], [-2.99, 3.22, 31.82], [-2.36, 5.15, 29.86], [1.22, 10.36, 29.84], [-4.17, 5.79, 28.0], [-3.0, 3.23, 27.99], [1.24, 3.87, 37.67], [-1.18, 2.57, 37.68], [-0.57, 4.52, 35.82], [0.64, 1.93, 35.74], [1.24, 3.87, 33.77], [-1.18, 2.57, 33.78], [-0.56, 4.52, 31.84], [0.66, 1.95, 31.81], [1.22, 3.88, 29.71], [-1.16, 2.57, 29.83], [-0.53, 4.49, 27.81], [0.65, 1.7, 27.9], [2.45, 7.76, 37.67], [0.03, 6.47, 37.68], [0.64, 8.41, 35.82], [1.85, 5.82, 35.74], [2.45, 7.76, 33.77], [0.03, 6.46, 33.78], [0.63, 8.41, 31.84], [1.84, 5.79, 31.8], [2.42, 7.78, 29.86], [0.04, 6.46, 29.8], [0.6, 8.44, 27.78], [1.83, 5.99, 27.77], [-6.02, 6.47, 37.67], [3.66, 5.17, 37.68], [4.27, 7.11, 35.82], [-0.57, 11.01, 35.74], [-6.02, 6.46, 33.77], [3.66, 5.17, 33.78], [4.26, 7.13, 31.85], [-0.6, 10.98, 31.81], [-6.02, 6.46, 29.92], [3.62, 5.18, 29.8], [4.23, 7.14, 28.0], [-0.58, 11.23, 27.9], [-1.18, 9.06, 37.67], [-3.6, 7.76, 37.68], [-2.99, 9.71, 35.82], [-1.78, 7.11, 35.74], [-1.18, 9.06, 33.77], [-3.6, 7.76, 33.78], [-2.99, 9.71, 31.82], [-1.77, 7.14, 31.8], [-1.15, 9.05, 29.72], [-3.55, 7.75, 29.8], [-2.99, 9.7, 27.95], [-1.77, 6.97, 27.79]], "relaxed_positions_A": [[-3.03, 6.49, 7.12], [-3.02, 9.73, 8.52], [-1.52, 6.49, 8.27], [-1.51, 8.5, 8.32], [-1.51, 10.96, 8.3], [-3.03, 6.48, 9.67], [3.03, 3.25, 10.43], [-3.03, 6.49, 11.65], [-1.51, 9.73, 11.73], [4.54, 5.2, 11.69], [-1.51, 7.77, 11.68], [-3.03, 9.73, 12.98], [-3.03, 6.49, 13.66], [-3.03, 9.73, 14.94], [-1.51, 6.49, 14.94], [-1.51, 8.45, 14.94], [-1.51, 11.01, 14.94], [-3.03, 6.49, 16.22], [-3.03, 9.73, 16.9], [-3.03, 6.49, 18.18], [-1.51, 9.73, 18.18], [4.54, 5.21, 18.18], [-1.51, 7.77, 18.18], [-3.03, 9.73, 19.46], [-3.03, 6.49, 20.15], [3.03, 3.24, 21.44], [-1.52, 6.49, 21.46], [-1.51, 8.45, 21.44], [-1.51, 11.01, 21.43], [-3.05, 6.48, 22.75], [3.03, 3.24, 23.41], [-3.0, 6.52, 24.77], [-1.48, 9.71, 24.68], [4.56, 5.19, 24.73], [-1.5, 7.78, 24.6], [-3.02, 9.73, 25.93], [-0.0, 0.01, 7.12], [0.0, 3.24, 8.52], [-4.54, 6.49, 8.27], [1.52, 2.02, 8.32], [1.52, 4.47, 8.3], [-0.0, 12.97, 9.67], [-0.0, 3.25, 10.43], [0.0, 0.0, 11.65], [1.51, 3.24, 11.73], [1.51, 5.2, 11.69], [-4.54, 7.77, 11.68], [0.0, 3.24, 12.98], [0.0, 0.0, 13.66], [0.0, 3.24, 14.94], [-4.54, 6.49, 14.94], [1.51, 1.96, 14.94], [1.51, 4.52, 14.94], [0.0, 0.0, 16.22], [0.0, 3.24, 16.9], [0.0, 0.0, 18.18], [1.51, 3.24, 18.18], [1.51, 5.21, 18.18], [-4.54, 7.77, 18.18], [0.0, 3.24, 19.46], [0.0, 0.0, 20.15], [0.0, 3.24, 21.42], [-4.54, 6.49, 21.45], [1.51, 1.96, 21.43], [1.51, 4.52, 21.44], [0.0, 12.97, 22.77], [-0.0, 3.18, 23.4], [-6.05, 6.49, 24.77], [1.49, 3.26, 24.68], [1.5, 5.2, 24.61], [-4.56, 7.78, 24.73], [-0.09, 3.51, 25.98], [-0.0, 6.49, 7.12], [0.0, 9.73, 8.52], [1.51, 6.49, 8.27], [1.52, 8.5, 8.32], [1.52, 10.96, 8.3], [-0.0, 6.48, 9.67], [-0.0, 9.73, 10.43], [0.0, 6.49, 11.65], [1.51, 9.73, 11.73], [-4.54, 5.2, 11.69], [1.51, 7.77, 11.68], [0.0, 9.73, 12.98], [0.0, 6.49, 13.66], [0.0, 9.73, 14.94], [1.51, 6.49, 14.94], [1.51, 8.45, 14.94], [1.51, 11.01, 14.94], [0.0, 6.49, 16.22], [0.0, 9.73, 16.9], [0.0, 6.49, 18.18], [1.51, 9.73, 18.18], [-4.54, 5.21, 18.18], [1.51, 7.77, 18.18], [0.0, 9.73, 19.46], [0.0, 6.49, 20.15], [-0.0, 9.73, 21.42], [1.52, 6.49, 21.45], [1.51, 8.45, 21.43], [1.51, 11.01, 21.42], [0.0, 6.49, 22.72], [0.0, 9.79, 23.4], [0.0, 6.48, 24.72], [1.53, 9.72, 24.61], [-4.54, 5.22, 24.82], [1.52, 7.75, 24.61], [0.1, 9.46, 25.98], [3.02, 6.49, 7.12], [-3.02, 3.24, 8.52], [4.54, 6.49, 8.27], [-1.51, 2.02, 8.32], [-1.51, 4.47, 8.3], [3.02, 6.48, 9.67], [-3.03, 3.25, 10.43], [3.03, 6.49, 11.65], [-1.51, 3.24, 11.73], [-1.51, 5.2, 11.69], [4.54, 7.77, 11.68], [3.03, 9.73, 12.98], [3.03, 6.49, 13.66], [3.03, 9.73, 14.94], [4.54, 6.49, 14.94], [-1.51, 1.96, 14.94], [-1.51, 4.52, 14.94], [3.03, 6.49, 16.22], [3.03, 9.73, 16.9], [3.03, 6.49, 18.18], [-1.51, 3.24, 18.18], [-1.51, 5.21, 18.18], [4.54, 7.77, 18.18], [3.03, 9.73, 19.46], [3.03, 6.49, 20.15], [-3.03, 3.24, 21.39], [4.54, 6.48, 21.45], [-1.51, 1.96, 21.42], [-1.51, 4.52, 21.43], [3.05, 6.49, 22.75], [-3.02, 3.24, 23.32], [3.0, 6.45, 24.76], [-1.53, 3.25, 24.61], [-1.52, 5.22, 24.6], [4.54, 7.75, 24.82], [3.03, 9.73, 25.78], [-2.4, 5.17, 37.72], [1.23, 10.36, 37.73], [-4.22, 5.82, 35.86], [-3.01, 3.23, 35.79], [-2.41, 5.17, 33.82], [1.23, 10.36, 33.82], [-4.21, 5.82, 31.91], [-3.01, 3.23, 31.86], [-2.36, 5.14, 29.9], [1.2, 10.36, 29.87], [-4.17, 5.79, 28.12], [-3.01, 3.22, 28.01], [1.23, 3.88, 37.72], [-1.19, 2.58, 37.73], [-0.59, 4.53, 35.86], [0.62, 1.93, 35.79], [1.23, 3.87, 33.82], [-1.19, 2.58, 33.82], [-0.57, 4.53, 31.9], [0.64, 1.94, 31.86], [1.21, 3.87, 29.77], [-1.16, 2.58, 29.87], [-0.53, 4.5, 27.88], [0.64, 1.69, 27.89], [2.44, 7.77, 37.72], [0.02, 6.47, 37.73], [0.62, 8.42, 35.86], [1.83, 5.82, 35.79], [2.44, 7.77, 33.82], [0.02, 6.47, 33.82], [0.6, 8.41, 31.9], [1.82, 5.81, 31.84], [2.39, 7.8, 29.9], [0.02, 6.47, 29.83], [0.55, 8.45, 27.88], [1.83, 5.96, 27.82], [-6.04, 6.47, 37.72], [3.65, 5.17, 37.73], [4.26, 7.12, 35.86], [-0.59, 11.01, 35.79], [-6.04, 6.47, 33.82], [3.65, 5.17, 33.82], [4.24, 7.12, 31.91], [-0.6, 11.0, 31.86], [-6.04, 6.47, 29.96], [3.62, 5.17, 29.86], [4.21, 7.15, 28.12], [-0.61, 11.25, 27.89], [-1.19, 9.07, 37.72], [-3.62, 7.77, 37.73], [-3.01, 9.71, 35.86], [-1.8, 7.12, 35.79], [-1.19, 9.06, 33.82], [-3.61, 7.77, 33.82], [-3.01, 9.71, 31.88], [-1.79, 7.13, 31.84], [-1.18, 9.07, 29.77], [-3.58, 7.77, 29.86], [-3.01, 9.71, 27.99], [-1.8, 6.99, 27.82]], "largest_force_eV_per_A": 0.027}, "run_times": ["structure search with the learned potential PET-MAD and D3 (204 atoms): 466 s on 16 vCPUs (AMD EPYC).", "r²SCAN+rVV10 potentials and edges of a bulk crystal in our DFT code (6 atoms): 3 s on 16 vCPUs (AMD EPYC).", "HSE06 band edges of a bulk crystal in our DFT code (6 atoms): 5 s on 16 vCPUs (Intel Xeon).", "r²SCAN+rVV10 relaxation of a slab in our DFT code, 5 runs (60 to 204 atoms): 37 to 884 s each on 16 vCPUs (AMD EPYC, Intel Xeon).", "r²SCAN+rVV10 single point of a slab in our DFT code, 5 runs (60 to 204 atoms): 46 to 510 s each on 16 vCPUs (Intel Xeon)."]}